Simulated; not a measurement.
{"material": "P4₂/n Zr₃Si(100) on R-3m RbLaO₂(10-14)", "family": "metals on semiconductors and insulators", "design": {"substrate": "RbLaO2", "film": "Zr3Si", "fit": 1}, "method": "One abrupt interface between two stoichiometric slabs in vacuum, at 0 K, with the film strained to the substrate. Indices are on the axes of each space group's standard setting. Each crystal was relaxed beforehand in r²SCAN+rVV10 in VASP. The learned potential PET-MAD ranked its faces and endings, and with D3 chose the arrangement, and but for magnetic metals and some other magnets set the film's thinning and inner displacements and each slab's far face, which DFT holds as they are. r²SCAN+rVV10 in our DFT code (PAW, 480 eV, dipole correction) relaxed up to 6 Å on each side of the interface, and the same atoms of each slab alone, for up to three pairs of endings. The values are those of the pair with the highest work of separation less the cost of its two cuts, which is the potential's less what the bare slabs gain in DFT. Band edges are those of the unstrained bulk crystals in HSE06, plus any spin–orbit shift from r²SCAN in VASP, lined up by the atoms' potentials in each slab's middle, and followed to the interface along any field there.", "check_against_measurements": {"summary": "The barriers were compared with published measurements on 249 pairs, whatever face was measured and with a pair's two barriers related by its measured gap, and were 0.45 eV off for electrons and 0.53 for holes (root mean square), with the largest misses on wide gaps. Their differences between two substrates under one metal beat predicting none, though for electrons only narrowly without the gaps of over 5 eV, but those between two metals on one substrate didn't: they were 0.44 eV off against 0.38, though 70% of those measured at 0.2 eV or more had the right sign. The works were compared with those of 62 pairs, mostly from liquid drops on ceramics or glass and then raised by 28% (the median by which the solid metals' calculated surface energies exceed their liquids' measured surface tensions), and were 0.76 J/m² too high on average, most of all on nitrides, SiC and diamond, and their differences were worse than predicting none (1.04 against 0.54 J/m²). The dipole is unchecked. Where two metals' barriers were calculated to differ by 0.65 eV or more, the measured difference was typically a third of that, so a ranking of metals is the calculation's, and may not hold in real contacts. The 25 electron barriers that were calculated at 0.6 eV or less, with 1.5 eV or more for holes, were 0.5 eV too low on average. About a fifth of the library was added after this comparison: most of its magnets, ordered alloys and semimetals, every crystal of over 24 atoms, and those with Pr, Nd or a noble gas. Eleven electron barriers with those metals, seven of them Cr's, were then 0.77 eV off, or 0.43 without Cr on BN, which was 2.2 eV too low. Three more were stopped unfinished.", "properties": {"electron barrier": {"bar": "missed, with an error in a change of substrate of 0.63 eV, against a bar of 0.40 and 1.31 for predicting no change", "least_change_taken_as_resolved": "0.65 eV"}, "hole barrier": {"bar": "missed, with an error in a change of substrate of 0.80 eV, against a bar of 0.40 and 1.71 for predicting no change", "least_change_taken_as_resolved": "0.8 eV"}}, "failed": {"a barrier's change between two metals on one substrate": "an error of 0.44 eV, against a bar of 0.40 and 0.38 for predicting no change", "work of separation": "an error in a change of 1.04 J/m², against a bar of 0.45 and 0.54 for predicting no change"}}, "known_limit": "Against measurements of liquid metals on crystals with a gap, this method's works of separation did worse than predicting no change. They are those of ideal, clean faces, and can be many times the measured ones, above all on diamond, SiC and nitrides. Our DFT code often warns that a k-mesh, which is shifted off Γ, lacks the crystal's symmetry. For 107 bulk crystals with that warning, the HSE06 gaps were within 0.1 eV of VASP's. Its effect on the slabs is untested.", "warnings": ["Only those faces of Zr₃Si that have small cells were tried, so it may have one of lower energy.", "Nothing tests how far the two crystals would react in time, or whether this interface could be grown. Other faces, endings or oxygen contents can give very different values."], "caution": "Some of these results are doubtful; see the notes after them.", "substrate": {"formula": "RbLaO2", "space_group": "R-3m", "lattice_lengths_A": [3.722, 3.722, 19.47], "face": "(10-14)", "cells_in_the_ending": 1, "outer_planes_before_relaxing": "RbLaO, O at 0.5 Å, RbLaO at 2.8 Å", "on_the_relaxed_bare_face": "each element's outermost atom lies at a depth of 0.0 Å for Rb, 0.1 Å for O and 0.3 Å for La", "hse06_gap_eV": 4.75, "r2scan_rvv10_gap_without_spin_orbit_coupling_eV": 3.78, "spin_orbit_coupling_included": true, "bare_ionisation_energy_eV": 4.5, "bare_electron_affinity_eV": -0.25}, "film": {"formula": "Zr3Si", "space_group": "P4_2/n", "lattice_lengths_A": [11.0, 11.0, 5.432], "face": "(100)", "cells_in_the_ending": 1, "outer_planes_before_relaxing": "Zr₂, Zr at 0.6 Å, ZrSi at 1.2 Å, Zr at 1.5 Å", "on_the_relaxed_bare_face": "each element's outermost atom lies at a depth of 0.0 Å for Zr and 1.1 Å for Si", "note": "The lattice lengths are the unstrained crystal's, and the bare levels the strained film's.", "bare_work_function_eV": 3.41}, "fit": "2 cells of Zr₃Si(100) on 4 of RbLaO₂(10-14), with [010] along [4-40-1], in 115.9 Å² and 208 atoms; the film is strained by +0.8% and −3.8% in the plane and +1.3% along its normal", "values": {"electron_barrier_eV": 0.35, "hole_barrier_eV": 4.4, "work_of_separation_J_per_m2": 1.47, "shortest_distance_across_A": 2.09, "interface_dipole_eV": 3.31}, "standard_errors": {"electron_barrier_eV": 0.09, "hole_barrier_eV": 0.09, "interface_dipole_eV": 0.09}, "definitions": {"electron_barrier_eV": "The substrate's conduction edge less the Fermi level.", "hole_barrier_eV": "The Fermi level less the substrate's valence edge.", "work_of_separation_J_per_m2": "The energy to part the interface into two relaxed slabs, with the film still strained.", "shortest_distance_across_A": "The shortest distance between an atom of the substrate and one of the film.", "interface_dipole_eV": "How far joining raises the film's levels against the substrate's, from where a common vacuum level puts them.", "standard_errors": "Rough allowances for tied endings, a field in a slab, charge in r²SCAN's bands or a semimetal's gap on the k-mesh. They aren't statistical, and leave out the method's own error."}, "search": ["the learned potential PET-MAD, with D3's dispersion, relaxed 48 placings of 3 pairs of endings, and has a work of separation of 1.55 J/m² for this one", "RbLaO₂ ends, before relaxing and in one cell of its face, in RbLaO, O at 0.5 Å, RbLaO at 2.8 Å", "Zr₃Si ends, before relaxing and in one cell of its face, in Zr₂, Zr at 0.6 Å, ZrSi at 1.2 Å, Zr at 1.5 Å"], "other_endings": ["in the same DFT with Zr₃Si ending in ZrSi, Zr₂ at 0.7 Å, Zr at 1.2 Å, ZrSi at 1.8 Å, which ranks 0.12 J/m² behind: electron barrier 0.45 eV, hole barrier 4.30 eV, dipole +3.43 eV and work of separation 1.29 J/m², with a bare work function of 3.63 eV for Zr₃Si and Zr–O nearest across (its joined cell's furthest atom, of O, moved 0.74 Å; less sure, for a field in a slab)", "in the same DFT with Zr₃Si ending in ZrSi, ZrSi at 0.8 Å, Zr₂ at 1.5 Å, Zr at 2.0 Å, which ranks 0.45 J/m² behind: electron barrier 1.26 eV, hole barrier 3.49 eV, dipole +2.87 eV and work of separation 1.02 J/m², with a bare work function of 3.88 eV for Zr₃Si and Si–O nearest across (its joined cell's furthest atom, of O, moved 1.05 Å; less sure, for a field in a slab)"], "bonding": "shortest distance across 2.09 Å (Zr–O, the film's atom first); contacts within 1.17 times their covalent radii and 0.7 Å of both atoms' shortest: Zr–O 5.2 per nm² at 2.09–2.22 Å, Si–La 0.9 per nm² at 3.29 Å, Zr–Rb 3.5 per nm² at 3.43–3.74 Å, Si–Rb 0.9 per nm² at 3.46 Å, Zr–La 1.7 per nm² at 3.62–3.95 Å", "structure": {"cell_A": [[7.445, 7.784, 0.0], [-7.445, 7.784, 0.0], [0.0, 0.0, 48.0]], "symbols": "O Rb La O O Rb La O O Rb La O O Rb La O O Rb La O O Rb La O O Rb La O O Rb La O O Rb La O O Rb La O O Rb La O O Rb La O O Rb La O O Rb La O O Rb La O O Rb La O O Rb La O O Rb La O O Rb La O O Rb La O O Rb La O O Rb La O O Rb La O O Rb La O O Rb La O O Rb La O O Rb La O O Rb La O Si Zr Zr Si Zr Zr Zr Zr Si Zr Zr Si Zr Zr Zr Zr Si Zr Zr Si Zr Zr Zr Zr Si Zr Zr Si Zr Zr Zr Zr Si Zr Zr Si Zr Zr Zr Zr Si Zr Zr Si Zr Zr Zr Zr Si Zr Zr Si Zr Zr Zr Zr Si Zr Zr Si Zr Zr Zr Zr Si Zr Zr Si Zr Zr Zr Zr Si Zr Zr Si Zr Zr Zr Zr Si Zr Zr Si Zr Zr Zr Zr Si Zr Zr Si Zr Zr Zr Zr", "substrate_atoms": 112, "positions_from_the_learned_potential_A": [[5.58, 7.28, 6.94], [0.0, 12.69, 6.73], [-0.0, 8.73, 7.05], [-1.86, 10.4, 7.23], [0.0, 9.0, 9.38], [5.59, 6.66, 9.67], [-1.86, 10.63, 9.6], [3.72, 4.4, 9.88], [-1.86, 10.75, 12.09], [0.0, 8.45, 12.33], [0.0, 12.34, 12.33], [5.58, 6.14, 12.57], [-0.0, 12.53, 14.78], [-1.86, 10.23, 15.02], [5.58, 6.34, 15.02], [-3.72, 7.92, 15.26], [5.58, 6.53, 17.47], [0.0, 12.01, 17.71], [0.0, 8.12, 17.71], [-1.86, 9.7, 17.94], [-0.01, 8.36, 20.2], [5.58, 5.98, 20.37], [-1.83, 10.0, 20.37], [-3.82, 11.54, 20.76], [-1.85, 10.17, 22.73], [-3.57, 7.87, 22.75], [-3.72, 11.64, 23.21], [-1.82, 12.99, 23.78], [1.86, 7.28, 6.94], [3.73, 4.9, 6.73], [-3.72, 8.73, 7.05], [1.86, 2.61, 7.23], [-3.72, 9.0, 9.38], [1.86, 6.66, 9.67], [1.86, 2.84, 9.6], [0.0, 4.4, 9.88], [1.86, 2.97, 12.09], [-3.72, 8.45, 12.33], [3.72, 4.56, 12.33], [1.86, 6.14, 12.57], [3.72, 4.75, 14.78], [1.86, 2.44, 15.02], [1.86, 6.34, 15.02], [0.0, 0.14, 15.26], [1.86, 6.53, 17.47], [3.72, 4.22, 17.71], [-3.72, 8.12, 17.71], [-5.58, 9.7, 17.94], [-3.73, 8.39, 20.13], [1.89, 6.09, 20.4], [1.87, 2.1, 20.34], [-0.02, 3.69, 20.48], [1.82, 2.23, 23.04], [7.21, 7.63, 23.01], [-0.04, 4.02, 22.82], [1.68, 5.3, 23.69], [-5.58, 7.28, 6.94], [-3.72, 4.9, 6.73], [3.72, 8.73, 7.05], [1.86, 10.4, 7.23], [3.72, 9.0, 9.38], [-5.58, 6.66, 9.67], [1.86, 10.63, 9.6], [0.0, 12.18, 9.88], [1.86, 10.75, 12.09], [3.72, 8.45, 12.33], [-3.72, 4.56, 12.33], [-5.58, 6.14, 12.57], [-3.72, 4.75, 14.78], [1.86, 10.23, 15.02], [-5.58, 6.34, 15.02], [0.0, 7.92, 15.26], [-5.58, 6.53, 17.47], [-3.72, 4.22, 17.71], [3.72, 8.12, 17.71], [1.86, 9.7, 17.94], [3.78, 8.3, 20.2], [-5.61, 5.99, 20.45], [1.85, 9.91, 20.4], [0.05, 11.54, 20.77], [1.91, 10.06, 22.82], [-0.01, 7.9, 23.14], [0.07, 11.46, 23.35], [1.88, 13.38, 23.46], [-1.86, 7.28, 6.94], [0.0, 4.9, 6.73], [-0.0, 0.94, 7.05], [-1.86, 2.61, 7.23], [0.0, 1.22, 9.38], [-1.86, 6.66, 9.67], [-1.86, 2.84, 9.6], [-3.72, 4.4, 9.88], [-1.86, 2.97, 12.09], [-0.0, 0.66, 12.33], [-0.0, 4.56, 12.33], [-1.86, 6.14, 12.57], [-0.0, 4.75, 14.78], [-1.86, 2.44, 15.02], [-1.86, 6.34, 15.02], [3.72, 7.92, 15.26], [-1.86, 6.53, 17.47], [0.0, 4.22, 17.71], [-0.0, 0.33, 17.71], [5.58, 9.7, 17.94], [-0.01, 0.53, 20.2], [-1.89, 6.04, 20.28], [-1.89, 2.08, 20.33], [3.79, 11.48, 20.68], [-1.82, 2.42, 23.25], [3.8, 7.77, 23.38], [3.65, 11.67, 23.11], [-1.88, 5.6, 23.13], [-3.85, 10.12, 41.27], [-2.51, 7.67, 41.11], [-4.67, 5.42, 40.52], [0.34, 14.71, 40.44], [-1.59, 10.65, 39.91], [1.6, 10.1, 39.56], [-5.15, 8.55, 39.52], [-0.55, 7.79, 38.92], [-3.15, 6.67, 38.68], [0.55, 12.77, 38.48], [7.23, 7.95, 37.75], [-0.29, 10.18, 37.59], [-2.89, 9.08, 37.34], [-2.03, 12.17, 36.87], [-4.97, 6.68, 36.55], [1.97, 2.37, 36.26], [-0.05, 13.77, 35.82], [1.28, 11.35, 35.63], [-0.77, 9.2, 35.03], [-3.11, 10.58, 34.86], [0.42, 0.64, 34.41], [-3.78, 7.97, 34.13], [-1.62, 12.63, 33.78], [1.36, 13.52, 33.36], [0.33, 10.85, 33.05], [2.46, 3.0, 32.92], [-2.16, 9.94, 32.18], [-3.74, 5.99, 32.05], [2.68, 11.11, 31.75], [-5.51, 8.1, 31.32], [0.36, 8.88, 30.97], [-0.11, 12.3, 30.69], [-4.02, 10.15, 30.19], [-2.63, 7.64, 30.0], [-4.65, 5.48, 29.47], [0.38, 14.73, 29.33], [-1.71, 10.61, 28.8], [1.54, 10.09, 28.68], [-5.12, 8.54, 28.17], [-0.55, 7.76, 27.57], [-3.18, 6.64, 27.4], [0.57, 12.71, 27.45], [7.11, 7.84, 26.73], [-0.3, 10.34, 26.41], [-2.79, 9.19, 26.12], [-1.86, 12.71, 25.83], [-5.21, 6.41, 25.35], [1.76, 1.91, 25.14], [-0.13, 6.23, 41.27], [1.21, 3.78, 41.11], [-0.94, 1.53, 40.52], [4.06, 10.81, 40.44], [2.13, 6.76, 39.91], [5.33, 6.21, 39.56], [-1.43, 4.66, 39.52], [3.17, 3.9, 38.92], [0.57, 2.78, 38.68], [4.27, 8.88, 38.48], [3.51, 11.84, 37.75], [3.43, 6.29, 37.59], [0.83, 5.19, 37.34], [1.69, 8.28, 36.87], [-1.24, 2.79, 36.55], [-1.76, 6.27, 36.26], [3.67, 9.87, 35.82], [5.0, 7.46, 35.63], [2.95, 5.31, 35.03], [0.61, 6.68, 34.86], [-3.3, 4.54, 34.41], [-0.05, 4.08, 34.13], [2.1, 8.74, 33.78], [5.08, 9.63, 33.36], [4.05, 6.96, 33.05], [-1.26, 6.9, 32.92], [1.57, 6.05, 32.18], [-0.02, 2.1, 32.05], [6.4, 7.21, 31.75], [-1.79, 4.21, 31.32], [4.09, 4.98, 30.97], [3.61, 8.41, 30.69], [-0.31, 6.25, 30.19], [1.11, 3.75, 30.02], [-0.93, 1.6, 29.46], [4.11, 10.85, 29.32], [2.0, 6.75, 28.82], [5.26, 6.22, 28.72], [-1.34, 4.67, 28.15], [3.17, 3.8, 27.56], [0.57, 2.78, 27.4], [4.3, 8.8, 27.44], [3.42, 11.73, 26.71], [3.42, 6.38, 26.57], [1.1, 5.21, 25.74], [1.88, 8.74, 26.04], [-1.43, 2.71, 25.41], [-1.91, 5.78, 25.21]], "relaxed_positions_A": [[5.58, 7.28, 6.94], [0.0, 12.69, 6.73], [-0.0, 8.73, 7.05], [-1.86, 10.4, 7.23], [0.0, 9.0, 9.38], [5.59, 6.66, 9.67], [-1.86, 10.63, 9.6], [3.72, 4.4, 9.88], [-1.86, 10.75, 12.09], [0.0, 8.45, 12.33], [0.0, 12.34, 12.33], [5.58, 6.14, 12.57], [0.0, 12.53, 14.78], [-1.86, 10.23, 15.02], [5.58, 6.34, 15.02], [-3.72, 7.92, 15.26], [5.58, 6.53, 17.47], [0.0, 12.01, 17.71], [0.0, 8.12, 17.71], [-1.86, 9.7, 17.94], [-0.01, 8.35, 20.17], [5.57, 5.97, 20.42], [-1.84, 9.99, 20.38], [-3.82, 11.53, 20.76], [-1.86, 10.15, 22.71], [-3.56, 7.81, 22.77], [-3.72, 11.63, 23.22], [-1.83, 13.0, 23.76], [1.86, 7.28, 6.94], [3.73, 4.9, 6.73], [-3.72, 8.73, 7.05], [1.86, 2.61, 7.23], [-3.72, 9.0, 9.38], [1.86, 6.66, 9.67], [1.86, 2.84, 9.6], [0.0, 4.4, 9.88], [1.86, 2.97, 12.09], [-3.72, 8.45, 12.33], [3.72, 4.56, 12.33], [1.86, 6.14, 12.57], [3.72, 4.75, 14.78], [1.86, 2.44, 15.02], [1.86, 6.34, 15.02], [0.0, 0.14, 15.26], [1.86, 6.53, 17.47], [3.72, 4.22, 17.71], [-3.72, 8.12, 17.71], [-5.58, 9.7, 17.94], [-3.73, 8.37, 20.1], [1.89, 6.08, 20.42], [1.87, 2.08, 20.37], [-0.02, 3.65, 20.45], [1.82, 2.21, 23.01], [7.19, 7.61, 23.03], [-0.02, 4.03, 22.8], [1.66, 5.32, 23.69], [-5.58, 7.28, 6.94], [-3.72, 4.9, 6.73], [3.72, 8.73, 7.05], [1.86, 10.4, 7.23], [3.72, 9.0, 9.38], [-5.58, 6.66, 9.67], [1.86, 10.63, 9.6], [0.0, 12.18, 9.88], [1.86, 10.75, 12.09], [3.72, 8.45, 12.33], [-3.72, 4.56, 12.33], [-5.58, 6.14, 12.57], [-3.72, 4.75, 14.78], [1.86, 10.23, 15.02], [-5.58, 6.34, 15.02], [0.0, 7.92, 15.26], [-5.58, 6.53, 17.47], [-3.72, 4.22, 17.71], [3.72, 8.12, 17.71], [1.86, 9.7, 17.94], [3.76, 8.29, 20.17], [-5.61, 5.99, 20.48], [1.85, 9.91, 20.4], [0.04, 11.53, 20.74], [1.89, 10.04, 22.78], [0.01, 7.88, 23.17], [0.04, 11.47, 23.33], [1.92, 13.36, 23.5], [-1.86, 7.28, 6.94], [0.0, 4.9, 6.73], [-0.0, 0.94, 7.05], [-1.86, 2.61, 7.23], [0.0, 1.22, 9.38], [-1.86, 6.66, 9.67], [-1.86, 2.84, 9.6], [-3.72, 4.4, 9.88], [-1.86, 2.97, 12.09], [0.0, 0.66, 12.33], [0.0, 4.56, 12.33], [-1.86, 6.14, 12.57], [0.0, 4.75, 14.78], [-1.86, 2.44, 15.02], [-1.86, 6.34, 15.02], [3.72, 7.92, 15.26], [-1.86, 6.53, 17.47], [0.0, 4.22, 17.71], [0.0, 0.33, 17.71], [5.58, 9.7, 17.94], [-0.02, 0.52, 20.17], [-1.89, 6.03, 20.31], [-1.88, 2.07, 20.35], [3.78, 11.45, 20.69], [-1.79, 2.45, 23.28], [3.78, 7.74, 23.4], [3.63, 11.64, 23.13], [-1.88, 5.58, 23.19], [-3.85, 10.12, 41.3], [-2.51, 7.67, 41.15], [-4.66, 5.42, 40.56], [0.34, 14.7, 40.47], [-1.59, 10.64, 39.94], [1.61, 10.1, 39.6], [-5.15, 8.55, 39.55], [-0.55, 7.78, 38.96], [-3.15, 6.67, 38.71], [0.55, 12.77, 38.52], [7.23, 7.95, 37.79], [-0.29, 10.18, 37.62], [-2.89, 9.08, 37.37], [-2.03, 12.17, 36.91], [-4.96, 6.68, 36.58], [1.97, 2.37, 36.3], [-0.05, 13.76, 35.85], [1.28, 11.35, 35.67], [-0.77, 9.2, 35.07], [-3.11, 10.57, 34.9], [0.42, 0.64, 34.45], [-3.78, 7.97, 34.17], [-1.62, 12.62, 33.82], [1.36, 13.52, 33.39], [0.33, 10.85, 33.09], [2.47, 3.0, 32.96], [-2.15, 9.94, 32.22], [-3.74, 5.99, 32.09], [2.68, 11.1, 31.79], [-5.51, 8.1, 31.36], [0.36, 8.87, 31.01], [-0.11, 12.3, 30.72], [-4.03, 10.15, 30.23], [-2.63, 7.65, 30.05], [-4.65, 5.49, 29.51], [0.38, 14.74, 29.36], [-1.73, 10.6, 28.8], [1.53, 10.1, 28.7], [-5.11, 8.55, 28.2], [-0.53, 7.77, 27.64], [-3.17, 6.65, 27.46], [0.6, 12.73, 27.46], [7.13, 7.85, 26.77], [-0.32, 10.36, 26.4], [-2.81, 9.17, 26.17], [-1.82, 12.77, 25.86], [-5.23, 6.42, 25.41], [1.77, 1.87, 25.14], [-0.13, 6.23, 41.3], [1.21, 3.78, 41.15], [-0.94, 1.53, 40.56], [4.07, 10.81, 40.47], [2.13, 6.75, 39.94], [5.33, 6.21, 39.6], [-1.43, 4.65, 39.55], [3.17, 3.89, 38.96], [0.57, 2.78, 38.71], [4.27, 8.88, 38.52], [3.51, 11.84, 37.79], [3.44, 6.29, 37.62], [0.83, 5.18, 37.37], [1.69, 8.28, 36.91], [-1.24, 2.79, 36.58], [-1.75, 6.26, 36.3], [3.67, 9.87, 35.85], [5.0, 7.46, 35.67], [2.95, 5.3, 35.07], [0.61, 6.68, 34.9], [-3.3, 4.53, 34.45], [-0.05, 4.07, 34.17], [2.1, 8.73, 33.82], [5.08, 9.63, 33.39], [4.05, 6.96, 33.09], [-1.26, 6.89, 32.96], [1.57, 6.04, 32.22], [-0.01, 2.1, 32.09], [6.4, 7.21, 31.79], [-1.79, 4.21, 31.36], [4.09, 4.98, 31.01], [3.62, 8.41, 30.72], [-0.31, 6.26, 30.22], [1.1, 3.76, 30.06], [-0.92, 1.61, 29.49], [4.11, 10.85, 29.35], [1.99, 6.76, 28.82], [5.25, 6.25, 28.76], [-1.35, 4.67, 28.18], [3.2, 3.83, 27.64], [0.59, 2.78, 27.44], [4.34, 8.82, 27.42], [3.42, 11.73, 26.75], [3.43, 6.39, 26.56], [1.1, 5.15, 25.77], [1.92, 8.81, 26.07], [-1.4, 2.72, 25.45], [-1.87, 5.75, 25.27]], "largest_force_eV_per_A": 0.077}, "notes_on_the_results": {"warnings": ["The slab of RbLaO₂ carries a field, by which its levels are put 0.60 eV lower at the interface than in its middle. The values are less sure for that."]}, "run_times": ["structure search with the learned potential PET-MAD and D3 (208 atoms): 711 s on 16 vCPUs (AMD EPYC).", "r²SCAN+rVV10 potentials and edges of a bulk crystal in our DFT code (4 atoms): 8 s on 16 vCPUs (AMD EPYC).", "HSE06 band edges of a bulk crystal in our DFT code (4 atoms): 8 s on 16 vCPUs (AMD EPYC).", "r²SCAN+rVV10 relaxation of a slab in our DFT code, 5 runs (208 atoms): 5,363 to 11,551 s each on 16 vCPUs (Intel Xeon).", "r²SCAN+rVV10 single point of a slab in our DFT code, 3 runs (208 atoms): 3,019 to 10,699 s each on 60 vCPUs (Intel Xeon).", "r²SCAN+rVV10 relaxation of a slab in our DFT code, 4 runs (96 to 112 atoms): 56 to 169 s each on 16 vCPUs (AMD EPYC, Intel Xeon).", "r²SCAN+rVV10 single point of a slab in our DFT code, 4 runs (96 to 112 atoms): 147 to 506 s each on 16 vCPUs (Intel Xeon)."]}